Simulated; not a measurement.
{"formula": "Ca3Zn2", "space_group": "P4_2/mnm", "property": "plasma frequency and Fermi velocity", "method": {"name": "r²SCAN", "program": "The DFT code and BoltzTraP2 26.3.1", "known_error": "In our tests on 28 metals, its plasma frequencies missed the measured ones by 13% in the median and were mostly too high, most of all in the magnets Fe and FeSn, at 1.7 and 2.6 times the measured."}, "notes": ["BoltzTraP2 interpolated the bands from 1728 irreducible k-points. The sums over the Fermi surface are at 300 K, without spin–orbit coupling. The plasma frequency is Drude's, unscreened. All electrons are taken to have one mean free path λ, which isn't calculated. Correlations that make electrons heavier are left out."], "values": {"plasma_frequency_eV": 2.33, "rms_fermi_velocity_1e5_m_per_s": 3.3, "resistivity_times_mean_free_path_1e-16_ohm_m2": 33.0, "lowest_plasma_frequency_eV": 2.06, "highest_plasma_frequency_eV": 2.79, "resistivity_times_mean_free_path_along_best_axis_1e-16_ohm_m2": 23.4, "resistivity_times_mean_free_path_along_worst_axis_1e-16_ohm_m2": 41.7}, "structure": {"cell": {"a": 8.527, "c": 7.63}, "sites": [["Ca", "4d", 0, 0.5, 0.25], ["Ca", "4f", 0.1473, 0.1473, 0], ["Ca", "4g", 0.2958, 0.7042, 0], ["Zn", "8j", 0.3863, 0.3863, 0.1792]], "relaxed_in": "r²SCAN", "starting_structure": "a guess, made by putting other elements into another crystal's structure, and relaxing or resizing it with learned potentials"}, "ground_state": {"method": "r²SCAN", "program": "dft", "energy_above_hull_meV_per_atom": 8, "magnetic_order": "none"}, "notes_on_the_results": {"notes": ["The plasma frequency is 2.06 eV in the ab plane and 2.79 along c, with a root mean square of 2.33. On their own k-mesh, these sums have 0.53 states per eV and atom at the Fermi level.", "The resistivity times λ is 41.7 × 10⁻¹⁶ Ω m² in the ab plane and 23.4 along c, with a harmonic mean of 33.0."]}, "run_times": {"this_property": ["r²SCAN single point with band energies, 12 runs (20 atoms, 5×5×5 k-mesh): from 18 s (bands at 24 k-points) to 3.6 min (bands at 864 k-points) on 16 vCPUs, summing to 17 min.", "BoltzTraP2, band interpolation and Boltzmann transport, 6 runs (20 atoms, 12 bands): from 3 s (54 irreducible k-points) to 33 s (1,728 irreducible k-points) on 4 vCPUs (AMD EPYC), summing to 55 s.", "Together these used 4.5 vCPU-hours."]}}